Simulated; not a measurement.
{"series": "Adsorption of water and the alcohols, ROH, on Si(100)-(2×1), with one H on each dimer atom", "what_changes": "the group R", "about": "These values are gathered from the members' own records, and the series may have further members that aren't given here. A pair of members is compared in the methods that have both. The methods disagree on it if two put it in opposite orders, each by more than any stated margin, and it's otherwise too close to tell if one is within that margin. Signs are counted likewise. A percentage is null where the mean size is within the margin. Agreement between methods doesn't show that they're right.", "quantities": [{"quantity": "adsorption energy, in eV", "methods_and_checks": ["Plane-wave PAW DFT, with one adsorbate in a periodic slab's cell. A learned potential proposed the poses, r²SCAN+rVV10 relaxed the best, and the other functionals took its lowest structure, which they relaxed again on metals and left as it was elsewhere, so another form may be lower in them. Each value is for the lowest structure found in which the adsorbate stays whole, counted from the clean slab and the free adsorbate, and is negative for binding. A member that reacted in every start, or in effect in its lowest structure, is missing. Reactions weren't searched for and no barrier was calculated, so a member with no remark on a lower product may be only metastable too. Members can also differ in their cell, as each one's coverage shows, and unlike surfaces in their slab's thickness and in how fully they're ended."], "members": [{"member": "H2O", "note": "0.8 per nm²; no bond to the surface; its class is unchecked against measurements", "r²SCAN+rVV10": -0.25, "rev-vdW-DF2": -0.21, "RPBE-D3": -0.18, "HSE06-D3": -0.23, "ωB97M-V": -0.26}, {"member": "MeOH", "note": "0.8 per nm²; no bond to the surface; its class is unchecked against measurements", "r²SCAN+rVV10": -0.29, "rev-vdW-DF2": -0.27, "RPBE-D3": -0.22, "HSE06-D3": -0.28, "ωB97M-V": -0.34}, {"member": "EtOH", "note": "0.8 per nm²; no bond to the surface; its class is unchecked against measurements", "r²SCAN+rVV10": -0.33, "rev-vdW-DF2": -0.3, "RPBE-D3": -0.26, "HSE06-D3": -0.33, "ωB97M-V": -0.39}, {"member": "iPrOH", "note": "0.8 per nm²; no bond to the surface; its class is unchecked against measurements", "r²SCAN+rVV10": -0.35, "rev-vdW-DF2": -0.32, "RPBE-D3": -0.29, "HSE06-D3": -0.37, "ωB97M-V": -0.43}, {"member": "phenol", "note": "0.8 per nm²; no bond to the surface; its class is unchecked against measurements", "r²SCAN+rVV10": -0.34, "rev-vdW-DF2": -0.35, "RPBE-D3": -0.36, "HSE06-D3": -0.45, "ωB97M-V": -0.41}], "agreement": {"margin": 0.05, "all methods": {"on_each_member's_sign": {"agree": 5, "disagree": 0}, "on_each_pair's_order": {"agree": 3, "disagree": 0, "too_close_to_tell": 7}}, "rev-vdW-DF2 against r²SCAN+rVV10": {"on_each_member's_sign": {"agree": 5, "disagree": 0}, "on_each_pair's_order": {"agree": 3, "disagree": 0, "too_close_to_tell": 7}, "mean_difference": 0.022, "mean_absolute_difference_as_percent_of_the_mean_size": 8.3, "mean_absolute_difference_in_changes_between_members_as_percent_of_their_mean_size": null}, "RPBE-D3 against r²SCAN+rVV10": {"on_each_member's_sign": {"agree": 5, "disagree": 0}, "on_each_pair's_order": {"agree": 4, "disagree": 0, "too_close_to_tell": 6}, "mean_difference": 0.05, "mean_absolute_difference_as_percent_of_the_mean_size": 18.6, "mean_absolute_difference_in_changes_between_members_as_percent_of_their_mean_size": null}, "HSE06-D3 against r²SCAN+rVV10": {"on_each_member's_sign": {"agree": 5, "disagree": 0}, "on_each_pair's_order": {"agree": 4, "disagree": 0, "too_close_to_tell": 6}, "mean_difference": -0.02, "mean_absolute_difference_as_percent_of_the_mean_size": 10.3, "mean_absolute_difference_in_changes_between_members_as_percent_of_their_mean_size": null}, "ωB97M-V against r²SCAN+rVV10": {"on_each_member's_sign": {"agree": 5, "disagree": 0}, "on_each_pair's_order": {"agree": 4, "disagree": 0, "too_close_to_tell": 6}, "mean_difference": -0.054, "mean_absolute_difference_as_percent_of_the_mean_size": 17.3, "mean_absolute_difference_in_changes_between_members_as_percent_of_their_mean_size": null}}}]}